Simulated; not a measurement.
{"formula": "Y4Cu3In", "space_group": "Pmm2", "property": "magnetic ground state among collinear orders", "method": {"name": "r²SCAN", "program": "dft", "known_error": "On metals with no moment on V to Ni or in an f shell in our tests, it told rightly whether a magnet has a net moment or is an antiferromagnet in 4 of 7, gave moments to 7 of 18 that have no magnetic order, and made weak magnets' moments several times too large. Its competing phases and elements may have used any of our builds. Put on one zero, their energies agreed within 0.13 meV per atom in nine of ten, but about one magnetic run in fifty ended in another state."}, "notes": ["The moments are spins alone, and a site's is that within a sphere whose radius is about 0.4 of its atom's shortest bond.", "A label such as Y1 counts that element's sites, in the structure's order."], "values": {"magnetic_order": "ferrimagnetic", "kind_of_order_is_decided_in_this_method": false, "net_moment_μB_per_formula_unit": 0.15, "magnetisation_T": 0.01, "site_moments_μB": {"Y1": 0.1, "Y2": -0.06, "Y3": -0.07, "Y4": 0.08, "Cu1": 0.02, "Cu2": -0.01, "Cu3": -0.01, "In": -0.01}, "spin_polarisation_at_fermi_level_percent": -5}, "structure": {"cell": {"a": 3.801, "b": 4.522, "c": 10.79}, "sites": [["Y", "1a", 0, 0, 0], ["Y", "1b", 0, 0.5, 0.322], ["Y", "1c", 0.5, 0, 0.5229], ["Y", "1d", 0.5, 0.5, 0.7857], ["Cu", "1a", 0, 0, 0.722], ["Cu", "1b", 0, 0.5, 0.5914], ["Cu", "1c", 0.5, 0, 0.2386], ["In", "1d", 0.5, 0.5, 0.089]], "relaxed_in": "r²SCAN", "starting_structure": "a guess, made by putting other elements into a known structure and scaling its cell"}, "ground_state": {"method": "r²SCAN", "program": "dft", "energy_above_hull_meV_per_atom": 66}, "notes_on_the_results": {"notes": ["The polarisation is averaged over about 0.1 eV, and is negative since it favours the minority spin.", "The magnetic order is undecided, since the lowest states are too close to rank with confidence. One of them has a net moment of 0.9 μB per formula unit, and the values are for another. Spins are opposed in all of the Y3–Y4 pairs at 3.63 Å and in none of the Y2–Y3 pairs at 3.66 Å. Each spin is spread over several atoms or lies between them. The spin density's absolute value adds up to 1.32 μB per formula unit, and the moments within atomic spheres, without their signs, to 0.36. The state that counts as parallel spins has a net moment of 0.87 μB per formula unit, though part of that state's own spin density is opposed, so that its absolute value adds up to 1.23. DFT often gives a metal weak moments that the real one lacks, so this one's may not be real.", "This is the lowest state found from 19 collinear starts. With the full k-points, and relaxed only where that promised a gain, this state lies 0.8 meV per Y below parallel spins. Relaxing this order promised next to no gain, so its structure is the one to which the parallel start relaxed. Most of the moment lies outside the spheres of the atoms that count as magnetic, so these energies aren't couplings between those atoms' spins."]}}